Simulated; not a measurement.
{"property": "segregation of a dopant, solute or vacancy to a planar fault", "host": "SiC", "host_structure": "6H", "fault": "single Shockley stacking fault (4,2) on (0 0 0 1)", "guest": "C on a site of Si, neutral", "series": ["Guests on sites of Si at the single Shockley stacking fault (4,2) on (0 0 0 1) in 6H-SiC"], "definition": "A segregation energy is that of the cell with the guest at a site, less that with it at the reference, 13.5 Å from the fault's middle. A negative one means that the fault binds the guest. The fault's numbers are Zhdanov's, counted towards the Si face. The record is for this charge alone, which needn't be the stable one. The perfect crystal has three unlike sites, of which two were tried far from the fault, and the reference is the lower, which is cubic. Far from the fault the hexagonal one lies 0.049 eV higher in r²SCAN, and that much of such a site's energy isn't the fault's doing.", "method": "r²SCAN, with plane waves and PAW, in a fixed periodic cell of 288 sites, in which the faults lie 30 Å apart and the guest 10.7 Å from its images. The learned potential PET-MAD, which knows no charge, relaxed 24 starts, with the guest or its neighbours pushed off each site. r²SCAN relaxed every atom, from each ideal site, shaken and without symmetry. The plane waves faded out smoothly about a cutoff of 390 eV, with Gaussian smearing of 0.01 eV, and energies are taken to zero width. The k-mesh was 2×2×1, shifted off Γ. The DFT code's search for lower electronic states ran on each final structure, and included magnetic ones. HSE06 and PBEsol repeated the main sites as single points on r²SCAN's structures, at 390 and 390 eV. The structures were scaled by 1.000 for PBEsol, which brings the pure host to that functional's own volume. There is no spin–orbit coupling, and no vibration or temperature. Neighbours are listed out to 2.30 Å, or to 1.22 times the nearest one's distance if that is more.", "known_errors": "No segregation energy has been checked against a measurement. Wider or longer cells moved ten guests' energies by 0.003 eV (3%) on average, and at most by 0.019. A search with about three times the starts, and harder shakes, changed one of 32 cases drawn at random by over 0.01 eV: an interstitial H, by 0.08. None of those guests had a lone pair.", "segregation_energy_on_the_site_nearest_the_fault's_middle_eV": {"r2SCAN": 0.027, "HSE06": 0.03, "PBEsol": 0.034}, "agreement": "The methods agree on the sign. They span 0.007, or 23% of their mean size.", "lowest_site_near_the_fault": {"height_ang": 4.09, "segregation_energy_eV": {"r2SCAN": 0.009, "HSE06": 0.009, "PBEsol": 0.009}}, "sites": [{"height_ang": -0.95, "segregation_energy_eV": {"r2SCAN": 0.027, "HSE06": 0.03, "PBEsol": 0.034}, "r2SCAN": {"without_the_guest": {"stacking": "cubic", "neighbours_ang": "4 C at 1.886", "bader_charge_e": 2.89}, "neighbours_ang": "4 C at 1.680", "move_off_the_site_ang": 0.0, "bader_charge_e": 0.08, "gap_on_a_mesh_that_misses_the_band_edges_eV": 2.56}}, {"height_ang": 1.57, "segregation_energy_eV": {"r2SCAN": 0.051, "HSE06": 0.049, "PBEsol": 0.056}, "r2SCAN": {"without_the_guest": {"stacking": "hexagonal", "neighbours_ang": "3 C at 1.886, 1 C at 1.894", "bader_charge_e": 2.89}, "neighbours_ang": "3 C at 1.678, 1 C at 1.697", "move_off_the_site_ang": 0.01, "bader_charge_e": 0.08, "gap_on_a_mesh_that_misses_the_band_edges_eV": 2.54}}, {"height_ang": -3.47, "segregation_energy_eV": {"r2SCAN": 0.021}, "r2SCAN": {"without_the_guest": {"stacking": "cubic", "neighbours_ang": "4 C at 1.886", "bader_charge_e": 2.89}, "neighbours_ang": "4 C at 1.680", "move_off_the_site_ang": 0.0, "bader_charge_e": 0.08, "gap_on_a_mesh_that_misses_the_band_edges_eV": 2.54}}, {"height_ang": 4.09, "segregation_energy_eV": {"r2SCAN": 0.009, "HSE06": 0.009, "PBEsol": 0.009}, "r2SCAN": {"without_the_guest": {"stacking": "cubic", "neighbours_ang": "4 C at 1.885", "bader_charge_e": 2.9}, "neighbours_ang": "4 C at 1.676", "move_off_the_site_ang": 0.01, "bader_charge_e": 0.09, "gap_on_a_mesh_that_misses_the_band_edges_eV": 2.51}}, {"height_ang": -13.54, "role": "the reference", "stands_at_eV": 0.0, "r2SCAN": {"without_the_guest": {"stacking": "cubic", "neighbours_ang": "4 C at 1.885", "bader_charge_e": 2.9}, "neighbours_ang": "4 C at 1.676", "move_off_the_site_ang": 0.01, "bader_charge_e": 0.09, "gap_on_a_mesh_that_misses_the_band_edges_eV": 2.52}}, {"height_ang": 14.16, "segregation_energy_eV": {"r2SCAN": 0.049}, "r2SCAN": {"without_the_guest": {"stacking": "hexagonal", "neighbours_ang": "3 C at 1.886, 1 C at 1.894", "bader_charge_e": 2.88}, "neighbours_ang": "3 C at 1.678, 1 C at 1.696", "move_off_the_site_ang": 0.01, "bader_charge_e": 0.08, "gap_on_a_mesh_that_misses_the_band_edges_eV": 2.52}}], "relaxation_volume_at_the_reference_from_the_cell's_pressure_r2SCAN_ang3": -9.7, "clean_fault_r2SCAN": {"energy_mJ_per_m2": 2.3, "expansion_along_the_normal_ang": 0.0, "volume_for_each_site_ang3": 10.33}, "perfect_crystal_r2SCAN": {"space_group": "P6_3mc (186)", "unstrained_cell_to_which_the_indices_refer": {"a_ang": 3.079, "b_ang": 3.079, "c_ang": 15.107, "alpha": 90.0, "beta": 90.0, "gamma": 120.0}, "bulk_modulus_at_fixed_shape_and_sites_GPa": 227, "unstrained_gap_eV": 2.4}, "structures_r2SCAN": {"about": "The atoms are those nearest the guest, in Å from it, with z along the fault's normal.", "cell_ang": [[9.236, -5.332, 0.0], [0.0, 10.664, 0.0], [-1.539, -0.889, 30.214]], "at_a_height_of_-0.95_ang": ["C 0.000 0.000 0.000", "C 0.000 0.000 1.679", "C -1.372 -0.792 -0.558", "C 1.372 -0.792 -0.558", "C 0.000 1.585 -0.558", "Si -1.503 -0.868 -2.479", "Si 1.504 -0.868 -2.479", "Si 1.523 0.880 2.464", "Si 0.000 -1.759 2.464", "Si 0.000 1.736 -2.479", "Si -1.523 0.880 2.464", "Si 1.527 2.617 0.006", "Si 3.030 0.014 0.006", "Si -1.503 -2.631 0.006", "Si 1.503 -2.631 0.006", "Si -3.030 0.014 0.006", "Si -1.527 2.617 0.006"], "at_the_reference": ["C 0.000 0.000 0.000", "C 0.000 0.000 1.675", "C -1.368 0.790 -0.562", "C 0.000 -1.579 -0.562", "C 1.367 0.790 -0.562", "Si -1.524 -0.880 2.455", "Si 0.000 1.759 2.455", "Si 1.524 -0.880 2.455", "Si 1.502 2.631 0.002", "Si 3.030 -0.015 0.002", "Si -1.527 -2.616 0.002", "Si 1.527 -2.617 0.002", "Si -3.030 -0.014 0.002", "Si -1.502 2.631 0.002", "Si -1.504 0.868 -2.489", "Si 0.000 -1.736 -2.489", "Si 1.503 0.868 -2.489", "C 0.000 0.000 -3.174"]}, "run_times": ["r²SCAN relaxation of the perfect crystal, in the DFT code (12 atoms): 18 s on 8 vCPUs (AMD EPYC).", "r²SCAN relaxation of a fault, with single points of it and of the perfect crystal, in the DFT code (24 atoms): 81 s on 16 vCPUs (Intel Xeon 6975P-C).", "a search of a guest's sites and forms on the learned potential PET-MAD (288 atoms): 165 s on 16 vCPUs (AMD EPYC).", "r²SCAN runs of the wide cell without a guest, in the DFT code, 2 runs (288 atoms): 25 to 174 s each on 16 vCPUs (AMD EPYC 9755, Intel Xeon).", "r²SCAN relaxation and single point of a guest at one site, in the DFT code, 6 runs (288 atoms): 189 to 551 s each on 16 vCPUs (AMD EPYC, Intel Xeon).", "HSE06 single points on r²SCAN's structures, in the DFT code (288 atoms): 50 s on one H100.", "PBEsol search for the perfect crystal's volume, in the DFT code (12 atoms): 4 s on 8 vCPUs (AMD EPYC).", "PBEsol single points on r²SCAN's structures, in the DFT code, 4 runs (288 atoms): 114 to 170 s each on 16 vCPUs (AMD EPYC 9755, Intel Xeon, Intel Xeon 6975P-C)."]}